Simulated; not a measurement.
{"property": "segregation of a dopant, solute or vacancy to a planar fault", "host": "RhAl", "host_structure": "B2", "fault": "antiphase boundary on (1 1 0), with a shift of 1/2[1 -1 1]", "guest": "Ti on a site of Al", "series": ["Guests on sites of Al at the antiphase boundary on (1 1 0), with a shift of 1/2[1 -1 1] in B2 RhAl"], "definition": "A segregation energy is that of the cell with the guest at a site, less that with it at the reference, 11.6 Å from the fault's middle. A negative one means that the fault binds the guest. As the clean fault relaxed, its two sides moved 0.8 Å sideways from the ideal structure's.", "method": "r²SCAN, with plane waves and PAW, in a fixed periodic cell of 132 sites, in which the faults lie 23 Å apart and the guest 8.4 Å from its images. The learned potential PET-MAD, which knows no charge, relaxed 15 starts, with the guest or its neighbours pushed off each site. r²SCAN relaxed every atom, from each ideal site, keeping each start's symmetry. The plane waves faded out smoothly about a cutoff of 450 eV, with Gaussian smearing of 0.2 eV, and energies are taken to zero width. It was relaxed on 3×3×1 k-points, and its energy is on 9×8×2. The DFT code's search for lower electronic states ran on each final structure, on the coarser mesh, and included magnetic ones. PBEsol and RPBE repeated the main sites as single points on r²SCAN's structures, at 360 and 360 eV. The structures were scaled by 0.998 for PBEsol and 1.014 for RPBE, which brings the pure host to that functional's own volume. There is no spin–orbit coupling, and no vibration or temperature. Neighbours are listed out to 3.15 Å, or to 1.22 times the nearest one's distance if that is more.", "known_errors": "These segregation energies haven't been checked against measurements. Wider or longer cells, or denser k-meshes, moved the energies of ten substitutional solutes in nonmagnetic elemental metals by 0.005 eV (5%) on average, and at most by 0.02. Larger cells weren't tried in compounds. A search with three times the starts and no symmetry changed one of 13 cases drawn at random, none of them an interstitial, by over 0.01 eV. That was Ni in TiN, by 0.06, which can leave its site in several directions. A metal's expansion is an estimate, corrected by the finer mesh's stress and a guessed stiffness, and can differ by 0.05 Å from its relaxed structure's.", "segregation_energy_on_the_site_nearest_the_fault's_middle_eV": {"r2SCAN": -0.376, "PBEsol": -0.32, "RPBE": -0.3}, "agreement": "The methods agree on the sign. They span 0.076, or 23% of their mean size.", "sites": [{"height_ang": 1.07, "segregation_energy_eV": {"r2SCAN": -0.376, "PBEsol": -0.32, "RPBE": -0.3}, "r2SCAN": {"without_the_guest": {"neighbours_ang": "1 Rh at 2.560, 2 Rh at 2.568, 2 Rh at 2.594, 2 Rh at 2.648, 2 Al at 2.847, 1 Al at 2.946, 2 Al at 2.979, 1 Al at 3.026", "bader_charge_e": 2.0}, "neighbours_ang": "1 Rh at 2.516, 2 Rh at 2.549, 2 Rh at 2.622, 2 Rh at 2.683, 2 Al at 2.860, 1 Al at 2.983, 1 Al at 2.989, 1 Al at 3.004, 1 Al at 3.042", "move_off_the_site_ang": 0.05, "bader_charge_e": 1.51, "segregation_on_the_coarser_mesh_eV": -0.387}}, {"height_ang": 3.18, "segregation_energy_eV": {"r2SCAN": -0.271, "PBEsol": -0.25, "RPBE": -0.23}, "r2SCAN": {"without_the_guest": {"neighbours_ang": "2 Rh at 2.518, 4 Rh at 2.580, 2 Rh at 2.621, 1 Al at 2.946, 2 Al at 2.979, 1 Al at 2.987, 1 Al at 3.003, 1 Al at 3.026", "bader_charge_e": 2.14}, "neighbours_ang": "2 Rh at 2.516, 2 Rh at 2.585, 2 Rh at 2.596, 2 Rh at 2.661, 1 Al at 2.956, 2 Al at 2.989, 1 Al at 3.006, 1 Al at 3.013, 1 Al at 3.031", "move_off_the_site_ang": 0.03, "bader_charge_e": 1.55, "segregation_on_the_coarser_mesh_eV": -0.275}}, {"height_ang": 5.31, "segregation_energy_eV": {"r2SCAN": -0.076}, "r2SCAN": {"without_the_guest": {"neighbours_ang": "2 Rh at 2.539, 4 Rh at 2.580, 2 Rh at 2.595, 3 Al at 2.979, 2 Al at 2.986, 1 Al at 3.003", "bader_charge_e": 2.15}, "neighbours_ang": "2 Rh at 2.543, 3 Rh at 2.589, 1 Rh at 2.592, 2 Rh at 2.621, 2 Al at 2.989, 2 Al at 2.996, 2 Al at 3.005", "move_off_the_site_ang": 0.01, "bader_charge_e": 1.55, "segregation_on_the_coarser_mesh_eV": -0.09}}, {"height_ang": 9.53, "segregation_energy_eV": {"r2SCAN": 0.001}, "r2SCAN": {"without_the_guest": {"neighbours_ang": "2 Rh at 2.570, 6 Rh at 2.580, 5 Al at 2.979, 1 Al at 2.984", "bader_charge_e": 2.15}, "neighbours_ang": "2 Rh at 2.583, 4 Rh at 2.590, 2 Rh at 2.596, 3 Al at 2.990, 3 Al at 2.995", "move_off_the_site_ang": 0.0, "bader_charge_e": 1.54, "segregation_on_the_coarser_mesh_eV": -0.005}}, {"height_ang": 11.64, "role": "the reference", "stands_at_eV": 0.0, "r2SCAN": {"without_the_guest": {"neighbours_ang": "8 Rh at 2.579, 6 Al at 2.979", "bader_charge_e": 2.15}, "neighbours_ang": "8 Rh at 2.591, 2 Al at 2.989, 4 Al at 2.994", "move_off_the_site_ang": 0.0, "bader_charge_e": 1.54}}], "relaxation_volume_at_the_reference_from_the_cell's_pressure_r2SCAN_ang3": 3.3, "clean_fault_r2SCAN": {"energy_mJ_per_m2": 744, "expansion_along_the_normal_ang": 0.2, "volume_for_each_site_ang3": 13.33}, "perfect_crystal_r2SCAN": {"space_group": "Pm-3m (221)", "unstrained_cell_to_which_the_indices_refer": {"a_ang": 2.979, "b_ang": 2.979, "c_ang": 2.979, "alpha": 90.0, "beta": 90.0, "gamma": 90.0}, "bulk_modulus_at_fixed_shape_and_sites_GPa": 213}, "structures_r2SCAN": {"about": "The atoms are those nearest the guest, in Å from it, with z along the fault's normal.", "cell_ang": [[0.0, 8.425, 0.0], [-8.936, 0.0, 0.0], [-1.489, 0.828, 23.366]], "at_a_height_of_1.07_ang": ["Ti 0.000 0.000 0.000", "Rh 0.006 1.131 -2.247", "Rh 1.487 -2.067 0.120", "Rh -1.485 -2.068 0.123", "Rh -1.488 2.153 0.120", "Rh 1.493 2.153 0.121", "Rh -1.493 -0.020 2.227", "Rh 1.499 -0.021 2.226", "Al -1.517 -0.965 -2.221", "Al 1.522 -0.964 -2.222", "Al -2.982 0.028 0.034", "Al 2.988 0.029 0.033", "Al 0.003 2.085 2.162", "Al 0.003 -2.133 2.169", "Rh 0.005 -3.066 -2.268", "Rh -2.970 1.144 -2.268", "Rh 2.979 1.145 -2.269", "Al 0.004 -4.186 0.035", "Al -1.491 3.273 -2.193", "Al 1.496 3.272 -2.193", "Al -2.982 2.085 2.161", "Al 2.989 2.085 2.161", "Al -2.978 -2.130 2.160", "Al 2.984 -2.130 2.159", "Al 0.003 -0.034 4.283", "Rh 0.002 -0.882 -4.376", "Al -1.491 1.215 -4.306", "Al 1.497 1.215 -4.307"], "at_the_reference": ["Ti 0.000 0.000 0.000", "Rh 1.497 -2.114 -0.001", "Rh 1.497 2.114 -0.001", "Rh -1.497 -2.114 0.001", "Rh -1.497 2.114 0.001", "Rh 1.497 0.000 2.114", "Rh -1.497 0.000 -2.114", "Rh -1.497 0.000 2.116", "Rh 1.497 0.000 -2.116", "Al 2.989 0.000 0.000", "Al -2.989 0.000 0.000", "Al 0.000 -2.115 2.120", "Al 0.000 -2.114 -2.120", "Al 0.000 2.114 2.120", "Al 0.000 2.115 -2.120", "Al 0.000 4.213 0.000", "Al 2.980 2.107 2.114", "Al -2.980 -2.107 -2.114", "Al 2.980 -2.107 2.114", "Al 2.980 -2.107 -2.114", "Al 2.980 2.107 -2.114", "Al -2.980 -2.107 2.114", "Al -2.980 2.107 2.114", "Al -2.980 2.107 -2.114", "Al 0.000 -0.001 4.227", "Al 0.000 0.001 -4.227"]}, "run_times": ["r²SCAN relaxation of the perfect crystal, in the DFT code (2 atoms): 13 s on 8 vCPUs (AMD EPYC).", "a search of a boundary's structures on the learned potential PET-MAD (22 atoms): 45 s on 16 vCPUs (AMD EPYC).", "r²SCAN relaxation of a fault, with single points of it and of the perfect crystal, in the DFT code (22 atoms): 514 s on 16 vCPUs (AMD EPYC).", "a search of a guest's sites and forms on the learned potential PET-MAD (132 atoms): 33 s on 16 vCPUs (Intel Xeon).", "r²SCAN runs of the wide cell without a guest, in the DFT code, 2 runs (132 atoms): 329 to 424 s each on 16 vCPUs (AMD EPYC, AMD EPYC 9755).", "r²SCAN relaxation and single point of a guest at one site, in the DFT code, 5 runs (132 atoms): 758 to 2,130 s each on 16 vCPUs (AMD EPYC, AMD EPYC 9755, Intel Xeon).", "PBEsol search for the perfect crystal's volume, in the DFT code (2 atoms): 5 s on 8 vCPUs (AMD EPYC).", "PBEsol single points on r²SCAN's structures, in the DFT code, 3 runs (132 atoms): 465 to 845 s each on 16 vCPUs (AMD EPYC 9755, Intel Xeon 6975P-C).", "RPBE search for the perfect crystal's volume, in the DFT code (2 atoms): 7 s on 8 vCPUs (AMD EPYC).", "RPBE single points on r²SCAN's structures, in the DFT code, 3 runs (132 atoms): 447 to 745 s each on 16 vCPUs (Intel Xeon 6975P-C)."]}